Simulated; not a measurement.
{"series": "Substitutional W at the 1/2⟨111⟩ edge dislocation in bcc elements", "what_changes": "the host", "about": "These values are gathered from the members' own records, and the series may have further members that aren't given here. A pair of members is compared in the methods that have both. The methods disagree on it if two put it in opposite orders, each by more than any stated margin, and it's otherwise too close to tell if one is within that margin. Signs are counted likewise. A percentage is null where the mean size is within the margin. Agreement between methods doesn't show that they're right.", "quantities": [{"quantity": "the binding energy at the best place found, in eV (positive for attraction)", "methods_and_checks": ["Plane-wave PAW DFT, on periodic arrays of dislocations 1 to 4 nm apart. PBEsol relaxed the structures, or RPBE those of Fe, Co and Ni, and the other methods are single points. This kind of calculation narrowly missed its check against measurements. r²SCAN gave 9 of 13 bindings within a factor of 1.5 (median error 18%), while H in Al, N in Fe, O in Ta and Ag in Al were 36 to 70% too weak. Differences between like cases had 13 of 16 signs right, but a median error of 53%, where 50% was allowed. That covers only the hosts Al, Fe, Ni, Cu, Ag, Ta and W."], "members": [{"member": "Fe", "note": "Its record lists doubts.", "RPBE": 0.05, "r²SCAN": 0.0}, {"member": "Nb", "note": "Its record lists doubts.", "PBEsol": -0.07, "r²SCAN": -0.07, "RPBE": -0.06}, {"member": "Mo", "note": "Its record lists doubts.", "PBEsol": 0.0, "r²SCAN": -0.01, "RPBE": 0.0}, {"member": "Ta", "PBEsol": 0.06, "r²SCAN": 0.07, "RPBE": 0.08}], "agreement": {"margin": 0.03, "r²SCAN against RPBE": {"on_each_member's_sign": {"agree": 2, "disagree": 0, "too_close_to_tell": 2}, "on_each_pair's_order": {"agree": 4, "disagree": 0, "too_close_to_tell": 2}, "mean_difference": -0.02, "mean_absolute_difference_as_percent_of_the_mean_size": 42.1, "mean_absolute_difference_in_changes_between_members_as_percent_of_their_mean_size": 25.5}, "PBEsol against RPBE": {"on_each_member's_sign": {"agree": 2, "disagree": 0, "too_close_to_tell": 1}, "on_each_pair's_order": {"agree": 3, "disagree": 0}, "mean_difference": -0.01, "mean_absolute_difference_as_percent_of_the_mean_size": 21.4, "mean_absolute_difference_in_changes_between_members_as_percent_of_their_mean_size": 14.3}}}]}